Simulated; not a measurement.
{"formula": "Ba28In11", "space_group": "Imm2", "property": "orbital make-up of the electronic states", "method": {"name": "r²SCAN, with Löwdin's projections of the states", "program": "our DFT code", "known_error": "In our tests on 61 crystals, our DFT code and VASP agreed within 0.05 eV on a centre and 1 point on a share nine times in ten, but another choice of orbitals often changes a share by 10 to 60% of itself, and typically moves a centre by 0.1 eV, or by 0.3 for an early metal's d and 0.7 for a metal's p."}, "notes": ["Our DFT code projects the states on free atoms' orbitals, made orthogonal by Löwdin's method, and our own script averages over energy, so counts and shares are approximate.", "A shell's centre is the mean energy of the middle 80% of its filled states, over all its element's atoms, and its marks are the means around their 10% and 90% points. Its count includes its share of the bonds, so a formally empty shell has one too.", "Energies are from the Fermi level, and states are counted down to −17 eV. A shell may have gaps between its marks, so its centre is a mean and needn't be a level. Weight in a distant band can pull a mark far out, and the centre too.", "Densities of states are of both spins, and are converged to about 5%, except beside narrow peaks and in dips. Those at the Fermi level are averaged over about 0.1 eV, so beside a steep edge they take in its tail.", "The rest of the states lies in shells that aren't named, such as most elements' outer s, or in no orbital, as between the atoms. Most metals' empty p shells aren't projected on, so their neighbours' counts and shares take in part of that weight.", "The empty d shell of Ba is projected on for the shares, and not for the counts.", "The d shell of Ba is wide enough to take in part of the neighbours' states, so its weight at the Fermi level can be too high.", "These states are calculated without spin–orbit coupling, which would split Ba 5p and In 5p."], "caution": "The crystal's structure or ground state is in some doubt; see the notes after the results.", "values": {"filled_shells": {"Ba 5p": {"electrons_per_atom": 6.0, "centre_eV": -14.48, "lower_mark_eV": -14.8, "upper_mark_eV": -14.1}, "In 5s": {"electrons_per_atom": 1.7, "centre_eV": -4.8, "lower_mark_eV": -5.1, "upper_mark_eV": -4.1}, "In 5p": {"electrons_per_atom": 3.6, "centre_eV": -0.74, "lower_mark_eV": -2.5, "upper_mark_eV": -0.2}}, "states_at_the_fermi_level_per_eV_per_atom": 0.51, "mean_states_per_eV_per_atom_in_ranges_from_the_fermi_level": {"−1.5 to 0 eV": 1.04, "−0.3 to 0 eV": 0.89, "0 to 0.3 eV": 0.45, "0 to 1.5 eV": 1.12}, "shares_at_the_fermi_level_percent": {"Ba 5d": 53, "In 5p": 37, "In 5s": 1, "the rest": 10}, "states_at_the_fermi_level_per_eV_per_atom_of_its_element": {"Ba 5d": 0.38, "In 5s": 0.01, "In 5p": 0.66}}, "structure": {"cell": {"a": 6.08, "b": 70.401, "c": 8.61}, "sites": [["Ba", "2a", 0, 0, 0], ["Ba", "2b", 0, 0.5, 0.1845], ["Ba", "4d", 0, 0.0441, 0.6225], ["Ba", "4d", 0, 0.0596, 0.0753], ["Ba", "4d", 0, 0.1182, 0.7668], ["Ba", "4d", 0, 0.1366, 0.2089], ["Ba", "4d", 0, 0.177, 0.8364], ["Ba", "4d", 0, 0.2246, 0.2175], ["Ba", "4d", 0, 0.2379, 0.7501], ["Ba", "4d", 0, 0.2941, 0.071], ["Ba", "4d", 0, 0.3182, 0.6515], ["Ba", "4d", 0, 0.3537, 0.0293], ["Ba", "4d", 0, 0.4041, 0.6594], ["Ba", "4d", 0, 0.4168, 0.1378], ["Ba", "4d", 0, 0.4696, 0.7902], ["In", "2a", 0, 0, 0.4069], ["In", "4d", 0, 0.0911, 0.4089], ["In", "4d", 0, 0.1794, 0.4291], ["In", "4d", 0, 0.2746, 0.4548], ["In", "4d", 0, 0.3602, 0.4337], ["In", "4d", 0, 0.4578, 0.3929]], "relaxed_in": "r²SCAN", "starting_structure": "a guess, made by putting other elements into another crystal's structure, and relaxing or resizing it with learned potentials"}, "ground_state": {"method": "r²SCAN", "program": "our DFT code", "energy_above_hull_meV_per_atom": 0, "magnetic_order": "ferromagnetic", "kind_of_order_is_decided_in_this_method": false}, "notes_on_the_results": {"notes": ["Within 1.5 eV of the Fermi level the density of states, per eV and atom and averaged over about 0.1 eV, is highest (1.57) at −0.50 eV. It stays above half of that from −0.88 to −0.12 eV. Within 1.5 eV of the Fermi level it is lowest (0.31) at −1.05 eV.", "The remaining notes are on the crystal's structure and ground state.", "The magnetic order is undecided, since the lowest states are too close to rank with confidence. DFT often gives a metal weak moments that the real one lacks, so this one's may not be real."]}, "run_times": {"this_property": ["Our DFT code, r²SCAN single point with density of states, 2 runs (39 atoms, 6×6×6 k-mesh, 11×11×11 k-mesh for the density of states, spin-polarised): 62 to 67 min each on 32 vCPUs (AMD EPYC).", "Of these, the runs added for the analysis of the shells (methods run: r²SCAN) used 33 vCPU-hours.", "Of these, the runs added for the analysis of the Fermi level (methods run: r²SCAN) used 35 vCPU-hours.", "A calculation may also rest on runs that weren't added for it."]}}